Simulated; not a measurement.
{"material": "P6₃/mmc WSe₂(0001) on P-3m1 ZrSe₂(0001)", "family": "junctions of semiconductors and insulators", "design": {"substrate": "ZrSe2", "film": "WSe2", "fit": 1}, "method": "One abrupt interface between two stoichiometric slabs in vacuum, at 0 K, with the film strained to the substrate. Indices are on the axes of each space group's standard setting. Each crystal was relaxed beforehand in r²SCAN+rVV10 in VASP. The learned potential PET-MAD ranked its faces and endings, and with D3 chose the arrangement, and but for magnetic metals and some other magnets set the film's thinning and inner displacements and each slab's far face, which DFT holds as they are. r²SCAN+rVV10 in our DFT code (PAW, 480 eV, dipole correction) relaxed up to 6 Å on each side of the interface, and the same atoms of each slab alone, for up to three pairs of endings. The values are those of the pair with the highest work of separation less the cost of its two cuts, which is the potential's less what the bare slabs gain in DFT. Band edges are those of the unstrained bulk crystals in HSE06, plus any spin–orbit shift from r²SCAN in VASP, lined up by the atoms' potentials in each slab's middle, and followed to the interface along any field there.", "check_against_measurements": {"summary": "The valence offsets were compared with published measurements on 103 pairs, whatever face was measured, and the conduction offsets on 40, many of them derived from measured gaps. They were 0.91 and 0.93 eV off (root mean square). Half of the valence offsets were within 0.38 eV, but 19 missed by over 1 eV, and the worst by 3.9 eV. Sorted afterwards, those with a face that is said to be made neutral by a partly filled plane, or with a warning of a field, did no better than predicting no change, and those with a gap of over 6 eV were about 1.2 eV off. The work and the dipole are unchecked. About a fifth of the library was added after this comparison: most of its magnets, ordered alloys and semimetals, every crystal of over 24 atoms, and those with Pr, Nd or a noble gas.", "properties": {"valence offset": {"bar": "missed, with a mean error in a change of 0.92 eV, against a bar of 0.35 and 1.76 for predicting no change", "least_change_taken_as_resolved": "0.95 eV"}, "conduction offset": {"bar": "missed, with a mean error in a change of 0.70 eV, against a bar of 0.35 and 1.42 for predicting no change", "least_change_taken_as_resolved": "0.95 eV"}}}, "warnings": ["Nothing tests how far the two crystals would react in time, or whether this interface could be grown. Other faces, endings or oxygen contents can give very different values."], "caution": "Some of these results are doubtful; see the notes after them.", "substrate": {"formula": "ZrSe2", "space_group": "P-3m1", "lattice_lengths_A": [3.796, 3.796, 6.192], "face": "(0001)", "cells_in_the_ending": 1, "outer_planes_before_relaxing": "Se, Zr at 1.6 Å", "on_the_relaxed_bare_face": "each element's outermost atom lies at a depth of 0.0 Å for Se and 1.6 Å for Zr", "hse06_gap_eV": 0.85, "r2scan_rvv10_gap_without_spin_orbit_coupling_eV": 0.6, "spin_orbit_coupling_included": true, "bare_ionisation_energy_eV": 5.94, "bare_electron_affinity_eV": 5.09}, "film": {"formula": "WSe2", "space_group": "P6_3/mmc", "lattice_lengths_A": [3.299, 3.299, 13.083], "face": "(0001)", "cells_in_the_ending": 1, "outer_planes_before_relaxing": "Se, W at 1.7 Å", "on_the_relaxed_bare_face": "each element's outermost atom lies at a depth of 0.0 Å for Se and 1.7 Å for W", "note": "The lattice lengths are the unstrained crystal's, and the bare levels the strained film's.", "hse06_gap_eV": 1.42, "r2scan_rvv10_gap_without_spin_orbit_coupling_eV": 1.12, "spin_orbit_coupling_included": true, "bare_ionisation_energy_eV": 5.1, "bare_electron_affinity_eV": 3.68}, "fit": "4 cells of WSe₂(0001) on 3 of ZrSe₂(0001), with [2-1-10] along [1-100], in 37.4 Å² and 84 atoms; the film is strained by −0.4% and −0.4% in the plane and +0.5% along its normal", "values": {"valence_offset_eV": 0.58, "conduction_offset_eV": 1.15, "work_of_separation_J_per_m2": 0.29, "shortest_distance_across_A": 3.54, "interface_dipole_eV": -0.27, "alignment": "staggered (type II), with the lower conduction edge in ZrSe₂ and the higher valence edge in WSe₂"}, "standard_errors": {"valence_offset_eV": 0.2, "conduction_offset_eV": 0.2, "interface_dipole_eV": 0.2}, "definitions": {"valence_offset_eV": "The film's valence edge less the substrate's.", "conduction_offset_eV": "The film's conduction edge less the substrate's.", "work_of_separation_J_per_m2": "The energy to part the interface into two relaxed slabs, with the film still strained.", "shortest_distance_across_A": "The shortest distance between an atom of the substrate and one of the film.", "interface_dipole_eV": "How far joining raises the film's levels against the substrate's, from where a common vacuum level puts them.", "standard_errors": "Rough allowances for tied endings, a field in a slab, charge in r²SCAN's bands or a semimetal's gap on the k-mesh. They aren't statistical, and leave out the method's own error."}, "search": ["the learned potential PET-MAD, with D3's dispersion, relaxed 32 placings, and has a work of separation of 0.35 J/m² for this one", "ZrSe₂ ends, before relaxing and in one cell of its face, in Se, Zr at 1.6 Å", "WSe₂ ends, before relaxing and in one cell of its face, in Se, W at 1.7 Å"], "other_endings": [], "bonding": "shortest distance across 3.54 Å (Se–Se, the film's atom first); contacts within 1.17 times their covalent radii and 0.7 Å of both atoms' shortest: none", "structure": {"cell_A": [[0.0, 6.575, 0.0], [-5.694, -3.287, 0.0], [0.0, 0.0, 61.44]], "symbols": "Se Zr Se Se Zr Se Se Zr Se Se Zr Se Se Zr Se Se Zr Se Se Zr Se Se Zr Se Se Zr Se Se Zr Se Se Zr Se Se Zr Se Se W Se Se W Se Se W Se Se W Se Se W Se Se W Se Se W Se Se W Se Se W Se Se W Se Se W Se Se W Se Se W Se Se W Se Se W Se Se W Se", "substrate_atoms": 36, "positions_from_the_learned_potential_A": [[-1.9, 1.1, 6.63], [-3.8, -0.01, 8.19], [-3.8, 2.19, 9.75], [-1.9, 1.1, 12.77], [-3.8, -0.0, 14.34], [-3.8, 2.19, 15.9], [-1.9, 1.1, 18.96], [-3.8, -0.0, 20.53], [-3.8, 2.19, 22.1], [-1.9, 1.07, 25.11], [-3.8, -0.02, 26.66], [-3.79, 2.18, 28.23], [-3.79, 4.38, 6.63], [-0.0, 6.57, 8.19], [-0.0, 2.19, 9.75], [-3.8, -2.19, 12.77], [0.0, 0.0, 14.34], [-0.0, 2.19, 15.9], [-3.8, -2.19, 18.96], [0.0, 0.0, 20.53], [-0.0, 2.19, 22.1], [-3.8, 4.37, 25.11], [-0.0, 6.56, 26.68], [-0.01, 2.19, 28.22], [-5.69, 1.1, 6.63], [-1.9, 3.28, 8.19], [-1.9, -1.09, 9.75], [-0.0, 4.38, 12.77], [-1.9, 3.29, 14.34], [-1.9, 5.48, 15.9], [-0.0, 4.38, 18.96], [-1.9, 3.29, 20.53], [-1.9, 5.48, 22.1], [-5.69, 1.08, 25.11], [-1.9, 3.27, 26.65], [-1.9, 5.45, 28.23], [-1.01, 5.11, 54.81], [-1.96, 0.18, 53.14], [-1.01, 5.11, 51.48], [-1.96, 0.19, 48.16], [-1.01, 5.12, 46.49], [-1.96, 0.19, 44.82], [-1.01, 5.12, 41.58], [-1.95, 0.19, 39.91], [-1.01, 5.12, 38.24], [-1.93, 0.21, 34.92], [-0.98, 5.14, 33.26], [-1.92, 0.21, 31.59], [-1.01, 1.83, 54.81], [-1.96, 3.47, 53.14], [-1.01, 1.83, 51.48], [-1.96, 3.47, 48.16], [-1.01, 1.83, 46.49], [-1.96, 3.47, 44.82], [-1.01, 1.83, 41.58], [-1.95, 3.48, 39.91], [-1.01, 1.83, 38.24], [-1.93, 3.49, 34.92], [-0.98, 1.85, 33.26], [-1.93, 3.49, 31.58], [-3.85, 3.47, 54.81], [-4.8, -1.46, 53.14], [-3.86, 3.47, 51.48], [-4.8, -1.46, 48.16], [-3.86, 3.47, 46.49], [-4.8, -1.46, 44.82], [-3.85, 3.48, 41.58], [-4.8, -1.45, 39.91], [-3.85, 3.48, 38.24], [-4.77, -1.44, 34.92], [-3.82, 3.49, 33.26], [-4.76, -1.44, 31.59], [-3.85, 0.18, 54.81], [-4.8, 1.83, 53.14], [-3.86, 0.18, 51.48], [-4.8, 1.83, 48.16], [-3.86, 0.19, 46.49], [-4.8, 1.83, 44.82], [-3.85, 0.19, 41.58], [-4.8, 1.83, 39.91], [-3.85, 0.19, 38.24], [-4.78, 1.85, 34.92], [-3.83, 0.2, 33.26], [-4.78, 1.84, 31.59]], "relaxed_positions_A": [[-1.9, 1.1, 6.63], [-3.8, -0.01, 8.19], [-3.8, 2.19, 9.75], [-1.9, 1.1, 12.77], [-3.8, 0.0, 14.34], [-3.8, 2.19, 15.9], [-1.9, 1.1, 18.96], [-3.8, 0.0, 20.53], [-3.8, 2.19, 22.1], [-1.9, 1.08, 25.1], [-3.8, -0.01, 26.68], [-3.78, 2.19, 28.23], [-3.79, 4.38, 6.63], [-0.0, 6.57, 8.19], [-0.0, 2.19, 9.75], [-3.8, -2.19, 12.77], [0.0, 0.0, 14.34], [0.0, 2.19, 15.9], [-3.8, -2.19, 18.96], [0.0, 0.0, 20.53], [0.0, 2.19, 22.1], [-3.8, 4.38, 25.1], [-0.0, 6.56, 26.68], [-0.01, 2.19, 28.23], [-5.69, 1.1, 6.63], [-1.9, 3.28, 8.19], [-1.9, -1.09, 9.75], [0.0, 4.38, 12.77], [-1.9, 3.29, 14.34], [-1.9, 5.48, 15.9], [0.0, 4.38, 18.96], [-1.9, 3.29, 20.53], [-1.9, 5.48, 22.1], [-5.69, 1.09, 25.1], [-1.9, 3.28, 26.64], [-1.9, 5.46, 28.23], [-0.98, 5.13, 54.76], [-1.93, 0.2, 53.09], [-0.98, 5.13, 51.43], [-1.93, 0.2, 48.11], [-0.98, 5.13, 46.44], [-1.93, 0.2, 44.77], [-0.98, 5.13, 41.53], [-1.93, 0.2, 39.86], [-0.98, 5.13, 38.19], [-1.93, 0.21, 34.95], [-0.99, 5.13, 33.28], [-1.93, 0.21, 31.61], [-0.98, 1.84, 54.76], [-1.93, 3.48, 53.09], [-0.98, 1.84, 51.43], [-1.93, 3.49, 48.11], [-0.98, 1.84, 46.44], [-1.93, 3.49, 44.77], [-0.98, 1.85, 41.53], [-1.93, 3.49, 39.86], [-0.98, 1.85, 38.19], [-1.93, 3.49, 34.95], [-0.97, 1.85, 33.28], [-1.93, 3.49, 31.61], [-3.83, 3.48, 54.76], [-4.78, -1.45, 53.09], [-3.83, 3.48, 51.43], [-4.78, -1.45, 48.11], [-3.83, 3.49, 46.44], [-4.78, -1.45, 44.77], [-3.83, 3.49, 41.53], [-4.77, -1.44, 39.86], [-3.83, 3.49, 38.19], [-4.77, -1.44, 34.95], [-3.82, 3.48, 33.28], [-4.77, -1.45, 31.62], [-3.83, 0.2, 54.76], [-4.78, 1.84, 53.09], [-3.83, 0.2, 51.43], [-4.78, 1.84, 48.11], [-3.83, 0.2, 46.44], [-4.78, 1.84, 44.77], [-3.83, 0.2, 41.53], [-4.77, 1.85, 39.86], [-3.83, 0.2, 38.19], [-4.78, 1.84, 34.95], [-3.82, 0.2, 33.28], [-4.79, 1.84, 31.62]], "largest_force_eV_per_A": 0.014}, "notes_on_the_results": {"warnings": ["In r²SCAN's narrower gaps the two crystals' bands overlap, so charge that passes between them may make the offsets too small."]}, "run_times": ["structure search with the learned potential PET-MAD and D3 (84 atoms): 77 s on 16 vCPUs (AMD EPYC).", "r²SCAN+rVV10 potentials and edges of a bulk crystal in our DFT code, 2 runs (3 to 6 atoms): 6 s each on 16 vCPUs (AMD EPYC).", "HSE06 band edges of a bulk crystal in our DFT code, 2 runs (3 to 6 atoms): 7 to 15 s each on 16 vCPUs (AMD EPYC).", "r²SCAN+rVV10 relaxation of a slab in our DFT code, 3 runs (36 to 84 atoms): 29 to 268 s each on 16 vCPUs (AMD EPYC).", "r²SCAN+rVV10 single point of a slab in our DFT code, 3 runs (36 to 84 atoms): 21 to 121 s each on 16 vCPUs (AMD EPYC)."]}